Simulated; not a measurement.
{"property": "how strain changes a point defect's energies", "host": "wurtzite ZnO", "formula": "ZnO", "defect": "As on a site of Zn", "symbol": "As_Zn", "method": "Plane-wave PAW DFT, in a supercell of 140 sites with one k-point away from Γ, Gaussian smearing of 0.01 eV and no symmetry, at 0 K and without vibrations, dispersion or spin–orbit coupling. Each charge starts from its own lowest site, structure and spin, which a search of many sites, rebonded shapes and random moves had found in r²SCAN and HSE06, without strain. HSE06 relaxed the atoms to 0.005 eV/Å without strain, and to 0.01 at each strain of the series. DD-r²SCAN and r²SCAN each moved the atoms again, without strain. Each method has its own lattice and elastic constants, and its cutoff's middle is 510 eV in HSE06, 570 eV in DD-r²SCAN and 570 eV in r²SCAN. DD-r²SCAN is a dielectric-dependent global hybrid on r²SCAN, whose 23.1% of exact exchange is the inverse of r²SCAN's optical permittivity. Each relaxed cell was searched for lower electronic states. A strained one starts from the unstrained structure and magnetic order, so another form may come lower under strain. Dipoles come from the stress less the perfect supercell's, averaged over the defect's own symmetry. Charged formation energies have Kumagai and Oba's correction, with r²SCAN's static permittivity and its slope in the strain. Their dipoles take the band edge's own slope, in place of the program's estimated offset.", "known_error": "Against measurements, and as a share of their mean size, HSE06 missed the volumes of 12 dopants in Si, Ge, GaAs and diamond by 20% on average, the pressure shifts of 16 levels in Si, Ge, GaAs and InP by 19%, and the traceless dipoles of 6 defects in Si and diamond by 26%, with every clear sign right. Most of those levels' shifts are largely the band's own. No other host was checked, and so no oxide or nitride.", "definitions": "Strain and stress are positive in tension. The conventional cell's a lies along x and its b in the plane of x and y, and tensors are listed as xx, yy, zz, yz, xz and xy. The elastic dipole is minus the formation energy's slope in the strain, with the atoms' chemical potentials fixed. The relaxation volume is that energy's slope in the pressure, where 1 Å³ is 6.24 meV/GPa. It's the crystal's change of volume at a fixed number of sites. An atom's listed neighbours are only its nearest, and may leave out bonds that are over about a tenth longer. A charged defect's values depend on where its electrons go, and have the Fermi level tied to the valence band's top unless they name the conduction band. Where a strain splits either edge, dipoles and slopes take its mean, while the series takes the highest valence state and the lowest conduction one. Under biaxial strain the crystal is a film on the named plane with a free face, and under uniaxial stress a bar along the named direction with free sides, both by linear elasticity. The values hold only for the printed form and its copies under the host's symmetry. Any form on an unlike site or along an unlike bond (basal instead of along c, or the reverse) wasn't strained, though it can lie close in energy and have slopes of the other sign.", "notes": [], "host_crystal": {"space_group": "P6_3mc", "a_b_c_Å": {"HSE06": [3.249, 3.249, 5.221], "DD-r²SCAN": [3.226, 3.226, 5.176], "r²SCAN": [3.236, 3.236, 5.211]}, "volume_per_atom_Å3": {"HSE06": 11.94, "DD-r²SCAN": 11.66, "r²SCAN": 11.81}, "bulk_modulus_GPa": {"HSE06": 145, "DD-r²SCAN": 158, "r²SCAN": 150}, "elastic_constants_in_HSE06_GPa": {"C11": 213, "C12": 121, "C13": 105, "C33": 219, "C44": 43, "C66": 46}, "band_gap_eV": {"HSE06": 2.52, "DD-r²SCAN": 3.41, "r²SCAN": 1.26}, "gap_under_pressure_meV_per_GPa": {"HSE06": 16.1, "DD-r²SCAN": 15.4, "r²SCAN": 10.3}, "dipole_to_add_per_unit_charge_for_the_conduction_band_in_HSE06_eV": [1.6, 1.6, 3.6, 0.0, 0.0, 0.0]}, "states": [{"charge": 3, "net_spin_μB": 0, "structure_in_HSE06": {"point_group_within_0.1_Å": "3m", "in_words": "One As has 4 O at 1.71 Å, and lies on a site of Zn, which in the perfect crystal has 4 neighbours at a mean 1.98 Å.", "nearest_atoms_Å": ["As 0.00 0.00 0.00", "O 0.00 1.61 -0.55", "O 0.00 0.00 1.71", "O 1.40 -0.81 -0.54", "O -1.40 -0.81 -0.54"]}, "Bader_charges_and_volumes_in_HSE06": "As +2.85 e and 7.5 Å³; the perfect host's O -1.31 e and 13.4 Å³; the perfect host's Zn +1.31 e and 10.4 Å³", "elastic_dipole_eV": {"HSE06": [15.3, 15.3, 11.5, 0.0, 0.0, 0.0], "DD-r²SCAN": [15.3, 15.3, 11.5, 0.0, 0.0, 0.0], "r²SCAN": [15.9, 15.9, 12.7, 0.0, 0.0, 0.0]}, "relaxation_volume_Å3": {"HSE06": 15.4, "DD-r²SCAN": 14.2, "r²SCAN": 15.8}, "relaxation_volume_with_the_Fermi_level_at_the_conduction_band_Å3": {"HSE06": 23.2, "DD-r²SCAN": 21.6, "r²SCAN": 20.7}, "slopes_of_the_formation_energy": {"meV_per_%_of_biaxial_strain": {"(0 0 1)": {"HSE06": -197, "DD-r²SCAN": -188, "r²SCAN": -190}}, "meV_per_%_of_strain_under_uniaxial_stress": {"[1 0 0]": {"HSE06": -55, "DD-r²SCAN": -51, "r²SCAN": -50}}}}, {"charge": 1, "net_spin_μB": 0, "structure_in_HSE06": {"point_group_within_0.1_Å": "3m", "in_words": "One As has 3 O at 1.82 Å, and lies on a site of Zn, which in the perfect crystal has 4 neighbours at a mean 1.98 Å. The host's other largest moves are O by 0.82 Å.", "nearest_atoms_Å": ["As 0.00 0.00 0.00", "O 1.43 -0.82 -0.78", "O -1.43 -0.82 -0.78", "O 0.00 1.65 -0.77", "O 0.00 0.01 2.75"]}, "Bader_charges_and_volumes_in_HSE06": "As +1.81 e and 14.1 Å³", "elastic_dipole_eV": {"HSE06": [5.0, 5.0, 10.2, 0.0, 0.0, 0.0], "DD-r²SCAN": [5.2, 5.2, 10.2, 0.0, 0.0, 0.0], "r²SCAN": [5.5, 5.5, 10.1, 0.0, 0.0, 0.0]}, "relaxation_volume_Å3": {"HSE06": 7.6, "DD-r²SCAN": 7.1, "r²SCAN": 7.6}, "relaxation_volume_with_the_Fermi_level_at_the_conduction_band_Å3": {"HSE06": 10.2, "DD-r²SCAN": 9.5, "r²SCAN": 9.2}, "slopes_of_the_formation_energy": {"meV_per_%_of_biaxial_strain": {"(0 0 1)": {"HSE06": -3, "DD-r²SCAN": 2, "r²SCAN": -8}}, "meV_per_%_of_strain_under_uniaxial_stress": {"[1 0 0]": {"HSE06": -1, "DD-r²SCAN": 1, "r²SCAN": -2}}}}], "levels": [{"transition": "(+3/+1)", "above_the_valence_band_eV": {"HSE06": 1.73, "DD-r²SCAN": 2.12, "r²SCAN": 0.67}, "growth_of_its_distance_from_the_valence_band_meV_per_GPa": {"HSE06": -24, "DD-r²SCAN": -22, "r²SCAN": -26}, "growth_of_its_distance_from_the_conduction_band_meV_per_GPa": {"HSE06": 41, "DD-r²SCAN": 38, "r²SCAN": 36}}], "agreement_of_the_methods": "Each of the defect's volumes and slopes has 3 methods. Of the 8 that aren't close to zero, they agree on every sign, and their range is a median 10% of the largest size. They agree on the order of the charges' volumes.", "series_in_HSE06": {"hydrostatic_pressure": {"volume_change_%": [-1.5, 0.0, 1.5], "pressure_GPa": [2.25, 0.0, -2.1], "band_gap_eV": [2.559, 2.524, 2.489], "charge_+3": {"change_in_formation_energy_meV": [206, 0, -212], "the_same_at_the_conduction_band_meV": [311, 0, -317], "mean_distance_from_As_to_its_4_nearest_O_Å": [1.704, 1.707, 1.709]}, "charge_+1": {"change_in_formation_energy_meV": [101, 0, -105], "the_same_at_the_conduction_band_meV": [136, 0, -140], "mean_distance_from_As_to_its_3_nearest_O_Å": [1.817, 1.82, 1.822]}, "(+3/+1)_above_the_valence_band_eV": [1.682, 1.734, 1.788]}, "biaxial_strain_on_(0 0 1)": {"strain_%": [-2.0, -1.0, 0.0, 1.0, 2.0], "stress_GPa": [-4.88, -2.39, 0.0, 2.27, 4.43], "volume_change_per_unit_strain": 1.04, "band_gap_eV": [2.508, 2.519, 2.524, 2.523, 2.516], "rise_of_the_valence_top_beyond_its_mean_slope_meV": [2, 1, 0, 1, 3], "charge_+3": {"change_in_formation_energy_meV": [373, 192, 0, -205, -426], "the_same_at_the_conduction_band_meV": [325, 177, 0, -208, -451], "mean_distance_from_As_to_its_4_nearest_O_Å": [1.702, 1.705, 1.707, 1.708, 1.71]}, "charge_+1": {"change_in_formation_energy_meV": [-2, 1, 0, -5, -15], "the_same_at_the_conduction_band_meV": [-19, -4, 0, -6, -23], "mean_distance_from_As_to_its_3_nearest_O_Å": [1.813, 1.816, 1.82, 1.823, 1.827]}, "(+3/+1)_above_the_valence_band_eV": [1.546, 1.638, 1.734, 1.834, 1.94]}, "uniaxial_stress_along_[1 0 0]": {"strain_%": [-1.0, 0.0, 1.0], "stress_GPa": [-1.33, 0.0, 1.3], "volume_change_per_unit_strain": 0.29, "band_gap_eV": [2.506, 2.524, 2.507], "rise_of_the_valence_top_beyond_its_mean_slope_meV": [17, 0, 16], "charge_+3": {"change_in_formation_energy_meV": [105, 0, -9], "the_same_at_the_conduction_band_meV": [51, 0, -61], "mean_distance_from_As_to_its_4_nearest_O_Å": [1.706, 1.707, 1.707]}, "charge_+1": {"change_in_formation_energy_meV": [18, 0, 14], "the_same_at_the_conduction_band_meV": [0, 0, -3], "mean_distance_from_As_to_its_3_nearest_O_Å": [1.819, 1.82, 1.821]}, "(+3/+1)_above_the_valence_band_eV": [1.69, 1.734, 1.746]}}, "run_times": ["HSE06 relaxation and search for lower states of the perfect supercell, in the DFT code (140 atoms): 24 s on one H200.", "HSE06 relaxation and search for lower states, in the DFT code, 2 runs (140 atoms): 25 to 27 s each on one H200.", "HSE06 relaxations and searches for lower states under strain of the perfect supercell, in the DFT code (140 atoms): 40 s on one H100.", "HSE06 relaxations and searches for lower states under strain of the perfect supercell, in the DFT code, 2 runs (140 atoms): 40 to 72 s each on one H200.", "HSE06 relaxations and searches for lower states under strain, in the DFT code, 2 runs (140 atoms): 161 s each on one H200.", "DD-r²SCAN relaxation and search for lower states of the perfect supercell, in the DFT code (140 atoms): 31 s on one H200.", "DD-r²SCAN relaxation and search for lower states, in the DFT code, 2 runs (140 atoms): 43 to 48 s each on one H200.", "r²SCAN relaxation and search for lower states of the perfect supercell, in the DFT code (140 atoms): 112 s on 8 vCPUs (AMD EPYC).", "r²SCAN relaxation and search for lower states, in the DFT code, 2 runs (140 atoms): 207 to 209 s each on 8 vCPUs (Intel Xeon)."]}